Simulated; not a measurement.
{"series": "Adsorption of Cl2 on monoclinic ZrO₂(-111)", "what_changes": "how the surface is ended", "about": "These values are gathered from the members' own records, and the series may have further members that aren't given here. A pair of members is compared in the methods that have both. The methods disagree on it if two put it in opposite orders, each by more than any stated margin, and it's otherwise too close to tell if one is within that margin. Signs are counted likewise. A percentage is null where the mean size is within the margin. Agreement between methods doesn't show that they're right.", "quantities": [{"quantity": "adsorption energy, in eV", "methods_and_checks": ["Plane-wave PAW DFT, with one adsorbate in a periodic slab's cell. A learned potential proposed the poses, r²SCAN+rVV10 relaxed the best, and the other functionals took its lowest structure, which they relaxed again on metals and left as it was elsewhere, so another form may be lower in them. Each value is for the lowest structure found in which the adsorbate stays whole, counted from the clean slab and the free adsorbate, and is negative for binding. A member that reacted in every start, or in effect in its lowest structure, is missing. Reactions weren't searched for and no barrier was calculated, so a member with no remark on a lower product may be only metastable too. Members can also differ in their cell, as each one's coverage shows, and unlike surfaces in their slab's thickness and in how fully they're ended."], "members": [{"member": "bare monoclinic ZrO₂(-111)", "note": "0.8 per nm²; Cl bonded to the surface's Zr at 2.68 Å; the search also met a lower product of a reaction, at -1.52 eV in r²SCAN+rVV10; its class is unchecked against measurements", "r²SCAN+rVV10": -0.74, "rev-vdW-DF2": -0.66, "RPBE-D3": -0.54, "HSE06-D3": -0.68, "ωB97M-V": -0.48}, {"member": "fluorinated monoclinic ZrO₂(-111), with 18.0 F per nm²", "note": "0.8 per nm²; Cl partly bonded to the surface's Zr at 3.34 Å; counted from a metastable form of the clean slab; its class is unchecked against measurements", "r²SCAN+rVV10": -0.38, "rev-vdW-DF2": -0.28, "RPBE-D3": -0.16, "HSE06-D3": -0.38, "ωB97M-V": -0.37}, {"member": "hydroxylated monoclinic ZrO₂(-111), with 4.5 bridging OH per nm²", "note": "0.8 per nm²; Cl bonded to the surface's Zr at 2.90 Å, hydrogen-bonded, with 1 Zr–O bond of the slab opened; the search also met a lower product of a reaction, at -0.97 eV in r²SCAN+rVV10; its class is unchecked against measurements", "r²SCAN+rVV10": -0.93, "rev-vdW-DF2": -0.83, "RPBE-D3": -0.65, "HSE06-D3": -0.79, "ωB97M-V": -0.47}], "agreement": {"margin": 0.05, "all methods": {"on_each_member's_sign": {"agree": 3, "disagree": 0}, "on_each_pair's_order": {"agree": 2, "disagree": 0, "too_close_to_tell": 1}}, "rev-vdW-DF2 against r²SCAN+rVV10": {"on_each_member's_sign": {"agree": 3, "disagree": 0}, "on_each_pair's_order": {"agree": 3, "disagree": 0}, "mean_difference": 0.0933, "mean_absolute_difference_as_percent_of_the_mean_size": 13.7, "mean_absolute_difference_in_changes_between_members_as_percent_of_their_mean_size": 3.6}, "RPBE-D3 against r²SCAN+rVV10": {"on_each_member's_sign": {"agree": 3, "disagree": 0}, "on_each_pair's_order": {"agree": 3, "disagree": 0}, "mean_difference": 0.233, "mean_absolute_difference_as_percent_of_the_mean_size": 34.1, "mean_absolute_difference_in_changes_between_members_as_percent_of_their_mean_size": 14.5}, "HSE06-D3 against r²SCAN+rVV10": {"on_each_member's_sign": {"agree": 3, "disagree": 0}, "on_each_pair's_order": {"agree": 3, "disagree": 0}, "mean_difference": 0.0667, "mean_absolute_difference_as_percent_of_the_mean_size": 9.8, "mean_absolute_difference_in_changes_between_members_as_percent_of_their_mean_size": 25.5}, "ωB97M-V against r²SCAN+rVV10": {"on_each_member's_sign": {"agree": 3, "disagree": 0}, "on_each_pair's_order": {"agree": 2, "disagree": 0, "too_close_to_tell": 1}, "mean_difference": 0.243, "mean_absolute_difference_as_percent_of_the_mean_size": 35.6, "mean_absolute_difference_in_changes_between_members_as_percent_of_their_mean_size": 81.8}}}]}